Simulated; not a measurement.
{"property": "local vibrational modes of a defect", "host": "polar orthorhombic HfO₂", "formula": "HfO2", "defect": "C on a site of O paired with Y on a site of Hf", "symbol": "C_O–Y_Hf", "charge": "+1", "space_group_of_the_host": "Pca2_1", "series": ["Local modes of C on a site of O paired with another defect, in polar orthorhombic HfO₂", "Local modes of C_O–Y_Hf in polar orthorhombic HfO₂, by charge", "Local modes of C_O–Y_Hf(+1) across hosts"], "method": "Every value is calculated by DFT, and not measured, in the plane-wave PAW program VASP 6.6.1, and is in the meta-GGA r²SCAN unless it's under another method's name. The cell has 96 sites, on the lattice of r²SCAN in our DFT code, with one mean-value k-point, a cutoff of 500 eV and the PAW files C_GW_new, Hf_sv_GW, O_GW_new and Y_sv. Its charge has a uniform background, and its forces no correction for that. Each run began with a rough one in PBEsol, from neutral atoms, whose mismatch in charge can set off a BRMIX warning there. The form and spin that it starts from were the lowest at this charge in HSE06, in a search of many sites, shapes and spins in our DFT code, on an earlier build, in which this charge is stable for some Fermi levels. That leaves out states whose carrier spreads into the host's bands. Such a search misses a lower form in about 4% of cases. r²SCAN relaxed that start, and moved the light atom (C#1) by ±0.02 Å along three axes. The other force constants began as the perfect supercell's in r²SCAN, with guessed springs for new bonds. Those that a local mode needs were then calculated, by further moves along it, until at least 95% of it lay along calculated moves. That analysis is by our own code. To compare methods, the screened hybrid HSE06 and the GGAs PBEsol and RPBE were each set to relax the defect in that cell, and to move it there along the highest of those modes, up to three (only the highest of a degenerate set), allowing for a small change in their shape. All keep that one lattice. Each method's own would change its values. There is no dispersion term, spin–orbit coupling, temperature or zero-point expansion of the lattice.", "lab_check": "For modes of heavier atoms, r²SCAN passed a check against 45 measured lines in semiconductors, with none in an oxide. It found no mode for one. Its harmonic values of the rest were 2.0% off on average and 9% at worst, and its changes between defects in one host were 8% off, with the right sign in 269 of the 270 that were over 3%. HSE06 was about 2% off, and PBEsol and RPBE 3 to 4% too low. Over both H and heavier atoms, 45 isotope shifts were 4.6% off. Most of the measured lines were read in abstracts, reviews and tables, and no mode in a gap of the host's bands was among them.", "known_error": "In 95 defects in oxides, nitrides and other crystals with wide gaps, a cell of about twice this size changed local modes by 0.5% on average and 2.6% at most, but for one that relaxed otherwise. A 2×2×2 k-mesh changed those of about 120 defects by 0.2% on average and 3% at most. Harder PAW files at 950 eV changed 115 defects' modes by 0.5% on average and 7% at most. Moving every atom changed three defects' by at most 0.2%. A mode near a band's edge can count as local in one cell and not in another, and one can be missed if it's weakly localised, above all in a gap, or if it lies mostly on a displaced neighbour. Under 1,000 cm⁻¹ HSE06's values, which come from its forces, are now and then rough. ", "definitions": "A local mode here lies outside the perfect crystal's phonon bands (over 1% above their top, or in a gap and 2.5% clear of them), and has at least 30% of its kinetic energy on the light atoms and their neighbours. The defect's other atoms may have modes of their own, which are given apart, and only where they were calculated and lie over 2% above the bands. The point group is that of the atoms within about 3 Å of the defect, to 0.05 Å. Modes that it makes degenerate are given as one, at their mean, since the cell's shape and its k-points can split them, and can lower the point group too. Wavenumbers are harmonic unless they're called anharmonic, and are for each element's commonest isotope. Whether a mode shows in infrared absorption or Raman scattering isn't calculated. A light atom's force constants and own wavenumbers are with every other atom held, along its three principal axes, and aren't lines of a spectrum. Its quartiles are those of the wavenumbers among which its kinetic energy along that axis is shared once all atoms move. Inside the host's bands these are rough, since they rest mostly on the perfect crystal's force constants, and are no sharp lines. A small v is a vacancy.", "structure_in_r²SCAN": {"shape": "One C lies between the sites, with 2 O at 1.52 Å and 2 Hf at 2.11 to 2.23 Å. One Y lies on a 7-fold site of Hf, with 7 O at 2.15 to 3.01 Å. A 3-fold site of O is empty, 1.17 Å from the C and 2.18 Å from the Y. Those two atoms are 3.26 Å apart.", "point_group": "C1", "atoms_Å": {"C#1": "0.000 0.000 0.000", "O#2": "-1.359 -0.229 -0.632", "O#3": "-0.382 0.295 1.440", "Hf#4": "-1.064 1.815 -0.080", "Hf#5": "1.719 -1.420 -0.003", "Y#6": "1.390 1.410 -2.595"}, "largest_force_left_eV/Å": 0.005}, "electrons_in_r²SCAN": {"net_spin_μB": 0, "least_gap_within_one_spin_at_the_k_point_eV": 2.94, "energies_of_other_net_spins_above_it_unrelaxed_eV": {"2 μB": 2.74}}, "top_of_the_host's_phonon_bands_in_r²SCAN": "786 cm⁻¹, from the force constants of a perfect cell of 144 sites. Those lack the long-range field of the longest longitudinal optical waves, which may lie higher, or in a gap. Without that field a gap among the optical bands can also close, and a mode in it then isn't listed.", "local_modes": [{"r²SCAN_wavenumber_cm⁻¹": 941, "degeneracy": 1, "lies": "20% above the host's phonon bands", "shares_of_its_kinetic_energy": {"C#1": 0.83, "O#3": 0.07, "O#2": 0.06}, "moves_for_a_longest_of_1": {"C#1": "-0.83 0.53 0.18", "O#2": "0.23 0.05 0.03", "O#3": "0.15 0.03 -0.20"}, "changes_of_bonds_with_those_moves": {"C#1–O#2": -0.81, "C#1–O#3": -0.7, "C#1–Hf#4": -0.89, "C#1–Hf#5": 0.99}, "isotopes_in_r²SCAN": [{"change": "¹³C in place of ¹²C at C#1", "wavenumber_cm⁻¹": 911, "shift_cm⁻¹": -30.4}], "by_method_cm⁻¹": {"r²SCAN": 941, "HSE06": 976, "PBEsol": 940, "RPBE": 929}, "methods'_range_as_%_of_their_mean": 4.9}], "light_atoms_in_r²SCAN": [{"atom": "C#1", "neighbours_Å": {"O#2": 1.516, "O#3": 1.519, "Hf#4": 2.106, "Hf#5": 2.23}, "principal_axes": [{"axis": "-0.79 0.60 0.14", "force_constant_eV/Å²": 34.4, "own_wavenumber_cm⁻¹": 883, "quartiles_cm⁻¹": [940, 940, 940]}, {"axis": "0.51 0.76 -0.41", "force_constant_eV/Å²": 14.5, "own_wavenumber_cm⁻¹": 573, "quartiles_cm⁻¹": [340, 640, 690]}, {"axis": "0.35 0.26 0.90", "force_constant_eV/Å²": 11.6, "own_wavenumber_cm⁻¹": 514, "quartiles_cm⁻¹": [300, 540, 630]}]}], "bonds_by_method_Å": {"mean from C#1 to O#2 and O#3": {"r²SCAN": 1.517, "HSE06": 1.496, "PBEsol": 1.501, "RPBE": 1.523}}, "host_crystal": {"primitive_cell_Å": ["0.0000 5.0301 0.0000", "0.0000 0.0000 5.0588", "5.2461 0.0000 0.0000"], "supercell_matrices": {"96 sites": [[0, 0, 2], [1, 2, 0], [-2, 0, 1]]}}, "run_times": ["r²SCAN relaxation, force constants and local modes, in VASP, in the small cell (96 atoms): 3,833 s on 16 vCPUs (AMD EPYC).", "HSE06 relaxation and displacements, in VASP, in the small cell (96 atoms): 5,176 s on 32 vCPUs (Intel Xeon).", "PBEsol relaxation and displacements, in VASP, in the small cell (96 atoms): 881 s on 16 vCPUs (Intel Xeon).", "RPBE relaxation and displacements, in VASP, in the small cell (96 atoms): 1,621 s on 16 vCPUs (AMD EPYC).", "r²SCAN single point at another spin, in VASP, in the small cell (96 atoms): 198 s on 32 vCPUs (AMD EPYC)."]}